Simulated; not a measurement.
{"material": "P6/mmm HfB₂(10-11) on Pna2₁ ZnCl₂(010)", "family": "metals on semiconductors and insulators", "design": {"substrate": "ZnCl2", "film": "HfB2", "fit": 1}, "method": "One abrupt interface between two stoichiometric slabs in vacuum, at 0 K, with the film strained to the substrate. Indices are on the axes of each space group's standard setting. Each crystal was relaxed beforehand in r²SCAN+rVV10 in VASP. The learned potential PET-MAD ranked its faces and endings, and with D3 chose the arrangement, and but for magnetic metals and some other magnets set the film's thinning and inner displacements and each slab's far face, which DFT holds as they are. r²SCAN+rVV10 in our DFT code (PAW, 480 eV, dipole correction) relaxed up to 6 Å on each side of the interface, and the same atoms of each slab alone, for up to three pairs of endings. The values are those of the pair with the highest work of separation less the cost of its two cuts, which is the potential's less what the bare slabs gain in DFT. Band edges are those of the unstrained bulk crystals in HSE06, plus any spin–orbit shift from r²SCAN in VASP, lined up by the atoms' potentials in each slab's middle, and followed to the interface along any field there.", "check_against_measurements": {"summary": "The barriers were compared with published measurements on 249 pairs, whatever face was measured and with a pair's two barriers related by its measured gap, and were 0.45 eV off for electrons and 0.53 for holes (root mean square), with the largest misses on wide gaps. Their differences between two substrates under one metal beat predicting none, though for electrons only narrowly without the gaps of over 5 eV, but those between two metals on one substrate didn't: they were 0.44 eV off against 0.38, though 70% of those measured at 0.2 eV or more had the right sign. The works were compared with those of 62 pairs, mostly from liquid drops on ceramics or glass and then raised by 28% (the median by which the solid metals' calculated surface energies exceed their liquids' measured surface tensions), and were 0.76 J/m² too high on average, most of all on nitrides, SiC and diamond, and their differences were worse than predicting none (1.04 against 0.54 J/m²). The dipole is unchecked. Where two metals' barriers were calculated to differ by 0.65 eV or more, the measured difference was typically a third of that, so a ranking of metals is the calculation's, and may not hold in real contacts. The 25 electron barriers that were calculated at 0.6 eV or less, with 1.5 eV or more for holes, were 0.5 eV too low on average. About a fifth of the library was added after this comparison: most of its magnets, ordered alloys and semimetals, every crystal of over 24 atoms, and those with Pr, Nd or a noble gas. Eleven electron barriers with those metals, seven of them Cr's, were then 0.77 eV off, or 0.43 without Cr on BN, which was 2.2 eV too low. Three more were stopped unfinished.", "properties": {"electron barrier": {"bar": "missed, with an error in a change of substrate of 0.63 eV, against a bar of 0.40 and 1.31 for predicting no change", "least_change_taken_as_resolved": "0.65 eV"}, "hole barrier": {"bar": "missed, with an error in a change of substrate of 0.80 eV, against a bar of 0.40 and 1.71 for predicting no change", "least_change_taken_as_resolved": "0.8 eV"}}, "failed": {"a barrier's change between two metals on one substrate": "an error of 0.44 eV, against a bar of 0.40 and 0.38 for predicting no change", "work of separation": "an error in a change of 1.04 J/m², against a bar of 0.45 and 0.54 for predicting no change"}}, "known_limit": "Against measurements of liquid metals on crystals with a gap, this method's works of separation did worse than predicting no change. They are those of ideal, clean faces, and can be many times the measured ones, above all on diamond, SiC and nitrides.", "warnings": ["Nothing tests how far the two crystals would react in time, or whether this interface could be grown. Other faces, endings or oxygen contents can give very different values."], "caution": "Some of these results are doubtful; see the notes after them.", "substrate": {"formula": "ZnCl2", "space_group": "Pna2_1", "lattice_lengths_A": [6.367, 7.531, 6.056], "face": "(010)", "cells_in_the_ending": 1, "outer_planes_before_relaxing": "ZnCl₂, ZnCl₂ at 1.9 Å", "on_the_relaxed_bare_face": "each element's outermost atom lies at a depth of 0.0 Å for Cl and 1.6 Å for Zn", "hse06_gap_eV": 5.57, "r2scan_rvv10_gap_without_spin_orbit_coupling_eV": 4.61, "spin_orbit_coupling_included": true, "bare_ionisation_energy_eV": 9.12, "bare_electron_affinity_eV": 3.56}, "film": {"formula": "HfB2", "space_group": "P6/mmm", "lattice_lengths_A": [3.133, 3.133, 3.475], "face": "(10-11)", "cells_in_the_ending": 1, "outer_planes_before_relaxing": "B, Hf at 0.4 Å, B at 0.7 Å, B at 2.1 Å", "on_the_relaxed_bare_face": "each element's outermost atom lies at a depth of 0.0 Å for B and 0.3 Å for Hf", "note": "The lattice lengths are the unstrained crystal's, and the bare levels the strained film's.", "bare_work_function_eV": 4.39}, "fit": "8 cells of HfB₂(10-11) on 3 of ZnCl₂(010), with [1-210] along [100], in 115.7 Å² and 234 atoms; the film is strained by +3.0% and +1.6% in the plane and −0.2% along its normal", "values": {"electron_barrier_eV": 1.87, "hole_barrier_eV": 3.7, "work_of_separation_J_per_m2": 1.11, "shortest_distance_across_A": 1.93, "interface_dipole_eV": -1.04}, "standard_errors": {}, "definitions": {"electron_barrier_eV": "The substrate's conduction edge less the Fermi level.", "hole_barrier_eV": "The Fermi level less the substrate's valence edge.", "work_of_separation_J_per_m2": "The energy to part the interface into two relaxed slabs, with the film still strained.", "shortest_distance_across_A": "The shortest distance between an atom of the substrate and one of the film.", "interface_dipole_eV": "How far joining raises the film's levels against the substrate's, from where a common vacuum level puts them."}, "search": ["the learned potential PET-MAD, with D3's dispersion, relaxed 32 placings of 2 pairs of endings, and has a work of separation of 1.41 J/m² for this one", "ZnCl₂ ends, before relaxing and in one cell of its face, in ZnCl₂, ZnCl₂ at 1.9 Å", "HfB₂ ends, before relaxing and in one cell of its face, in B, Hf at 0.4 Å, B at 0.7 Å, B at 2.1 Å"], "other_endings": ["in the same DFT with ZnCl₂ ending in another arrangement of the same planes, which ranks 0.07 J/m² behind: electron barrier 1.51 eV, hole barrier 4.06 eV, dipole −0.63 eV and work of separation 1.03 J/m², with a bare ionisation energy of 9.08 eV for ZnCl₂ and B–Cl nearest across (its joined cell's furthest atom, of Zn, moved 1.68 Å; less sure, for a rearranged joined cell and the start of a reaction or of mixing)"], "bonding": "shortest distance across 1.93 Å (B–Cl, the film's atom first); contacts within 1.17 times their covalent radii and 0.7 Å of both atoms' shortest: B–Cl 0.9 per nm² at 1.93 Å, B–Zn 4.3 per nm² at 2.04–2.39 Å, Hf–Cl 3.5 per nm² at 2.55–2.83 Å, Hf–Zn 0.9 per nm² at 2.77 Å", "structure": {"cell_A": [[0.0, 6.367, 0.0], [-18.167, 0.0, 0.0], [0.0, 0.0, 44.8]], "symbols": "Zn Cl Cl Cl Cl Zn Zn Cl Cl Cl Cl Zn Zn Cl Cl Cl Cl Zn Zn Cl Cl Cl Cl Zn Zn Cl Cl Cl Cl Zn Zn Cl Cl Cl Cl Zn Zn Cl Cl Cl Cl Zn Zn Cl Cl Cl Cl Zn Zn Cl Cl Cl Cl Zn Zn Cl Cl Cl Cl Zn Zn Cl Cl Cl Cl Zn Zn Cl Cl Cl Cl Zn Zn Cl Cl Cl Cl Zn Zn Cl Cl Cl Cl Zn Zn Cl Cl Cl Cl Zn B Hf B B Hf B B Hf B B Hf B B Hf B B Hf B B Hf B B Hf B B Hf B B Hf B B Hf B B Hf B B Hf B B Hf B B Hf B B Hf B B Hf B B Hf B B Hf B B Hf B B Hf B B Hf B B Hf B B Hf B B Hf B B Hf B B Hf B B Hf B B Hf B B Hf B B Hf B B Hf B B Hf B B Hf B B Hf B B Hf B B Hf B B Hf B B Hf B B Hf B B Hf B B Hf B B Hf B B Hf B B Hf B B Hf B B Hf B B Hf B", "substrate_atoms": 90, "positions_from_the_learned_potential_A": [[-9.53, 3.92, 7.78], [-11.33, 3.21, 6.94], [-8.41, 5.82, 7.46], [-8.29, 2.72, 9.25], [-11.35, 0.4, 9.32], [-9.07, 0.62, 9.31], [-6.05, 5.83, 11.24], [-8.33, 5.94, 11.21], [-11.36, 3.69, 11.26], [-11.36, 0.51, 13.12], [-8.34, 2.72, 13.12], [-6.07, 2.64, 13.14], [-9.1, 3.72, 15.02], [-11.37, 3.65, 15.03], [-8.33, 5.86, 15.04], [-8.33, 2.67, 16.88], [-11.37, 0.46, 16.89], [-9.1, 0.54, 16.9], [-6.07, 5.83, 18.78], [-8.34, 5.9, 18.79], [-11.36, 3.69, 18.8], [-11.38, 0.5, 20.67], [-8.25, 2.7, 20.57], [-5.95, 2.58, 20.65], [-9.0, 3.6, 22.48], [-11.29, 3.46, 22.68], [-8.63, 5.81, 22.54], [-7.83, 2.41, 24.06], [-11.23, 0.51, 24.43], [-8.62, 0.24, 24.71], [-3.48, 3.92, 7.78], [-5.27, 3.21, 6.94], [-2.35, 5.82, 7.46], [-2.23, 2.72, 9.25], [-5.29, 0.4, 9.32], [-3.01, 0.62, 9.31], [-18.16, 5.83, 11.24], [-2.27, 5.94, 11.21], [-5.31, 3.69, 11.26], [-5.3, 0.51, 13.12], [-2.28, 2.72, 13.12], [-0.01, 2.64, 13.14], [-3.04, 3.72, 15.02], [-5.31, 3.65, 15.03], [-2.27, 5.86, 15.04], [-2.27, 2.67, 16.88], [-5.31, 0.46, 16.89], [-3.04, 0.54, 16.9], [-0.01, 5.83, 18.78], [-2.28, 5.9, 18.79], [-5.3, 3.69, 18.8], [-5.31, 0.4, 20.69], [-2.26, 3.05, 20.8], [-0.02, 2.71, 20.67], [-2.96, 4.07, 22.7], [-5.08, 3.26, 22.65], [-2.81, 6.28, 23.24], [-1.86, 3.05, 24.47], [-6.14, 5.59, 24.53], [-4.17, 0.33, 25.12], [-15.59, 3.92, 7.78], [-17.38, 3.21, 6.94], [-14.46, 5.82, 7.46], [-14.34, 2.72, 9.25], [-17.4, 0.4, 9.32], [-15.13, 0.62, 9.31], [-12.11, 5.83, 11.24], [-14.38, 5.94, 11.21], [-17.42, 3.69, 11.26], [-17.41, 0.51, 13.12], [-14.4, 2.72, 13.12], [-12.12, 2.64, 13.14], [-15.15, 3.72, 15.02], [-17.42, 3.65, 15.03], [-14.39, 5.86, 15.04], [-14.39, 2.67, 16.88], [-17.42, 0.46, 16.89], [-15.15, 0.54, 16.9], [-12.12, 5.83, 18.78], [-14.4, 5.9, 18.79], [-17.41, 3.69, 18.8], [-17.54, 0.55, 20.72], [-14.39, 2.65, 20.72], [-12.11, 2.64, 20.66], [-15.2, 3.67, 22.54], [-17.43, 3.89, 22.49], [-14.14, 5.67, 22.88], [-14.78, 2.53, 24.46], [-16.8, 0.11, 25.14], [-12.98, 5.22, 24.78], [-13.45, 1.81, 37.86], [-15.35, 3.4, 37.61], [-12.8, 3.4, 37.41], [-11.63, 3.4, 35.87], [-13.61, 1.81, 35.48], [-15.58, 3.4, 35.18], [-14.44, 3.4, 33.74], [-11.87, 3.4, 33.39], [-13.87, 1.81, 33.04], [-12.72, 1.81, 31.62], [-14.72, 3.4, 31.27], [-12.15, 3.41, 30.93], [-15.55, 1.81, 29.47], [-12.98, 1.81, 29.22], [-14.95, 3.4, 28.81], [-13.79, 3.39, 27.36], [-15.74, 1.88, 26.94], [-13.14, 1.83, 26.88], [-8.91, 0.21, 37.86], [-10.81, 1.81, 37.61], [-8.26, 1.81, 37.41], [-7.09, 1.81, 35.87], [-9.07, 0.22, 35.48], [-11.04, 1.81, 35.18], [-9.89, 1.81, 33.74], [-7.33, 1.81, 33.39], [-9.32, 0.22, 33.04], [-8.18, 0.22, 31.62], [-10.17, 1.81, 31.27], [-7.61, 1.81, 30.92], [-11.01, 0.22, 29.49], [-8.44, 0.22, 29.14], [-10.42, 1.82, 28.8], [-9.28, 1.84, 27.3], [-11.25, 0.26, 26.99], [-8.67, 0.23, 26.77], [-13.45, 4.99, 37.86], [-15.35, 0.22, 37.61], [-12.8, 0.22, 37.41], [-11.63, 0.22, 35.87], [-13.61, 4.99, 35.48], [-15.58, 0.22, 35.18], [-14.44, 0.22, 33.74], [-11.87, 0.22, 33.39], [-13.87, 4.99, 33.04], [-12.72, 4.99, 31.62], [-14.72, 0.22, 31.27], [-12.15, 0.21, 30.93], [-15.55, 4.99, 29.48], [-12.98, 5.01, 29.15], [-14.97, 0.23, 28.77], [-13.79, 0.25, 27.31], [-15.77, 4.95, 27.05], [-13.22, 4.97, 26.77], [-8.91, 3.4, 37.86], [-10.81, 4.99, 37.61], [-8.26, 4.99, 37.41], [-7.09, 4.99, 35.87], [-9.07, 3.4, 35.48], [-11.04, 4.99, 35.18], [-9.89, 4.99, 33.74], [-7.33, 4.99, 33.39], [-9.32, 3.4, 33.04], [-8.18, 3.4, 31.62], [-10.17, 5.0, 31.27], [-7.61, 5.0, 30.92], [-11.01, 3.41, 29.5], [-8.45, 3.41, 29.2], [-10.43, 5.0, 28.79], [-9.29, 4.99, 27.28], [-11.24, 3.39, 27.08], [-8.67, 3.42, 26.84], [-4.37, 1.81, 37.86], [-6.27, 3.4, 37.61], [-3.72, 3.4, 37.41], [-2.55, 3.4, 35.87], [-4.52, 1.81, 35.48], [-6.49, 3.4, 35.18], [-5.35, 3.4, 33.74], [-2.79, 3.4, 33.39], [-4.78, 1.81, 33.04], [-3.64, 1.81, 31.62], [-5.63, 3.4, 31.26], [-3.06, 3.39, 30.91], [-6.47, 1.81, 29.47], [-3.9, 1.81, 29.13], [-5.88, 3.4, 28.77], [-4.72, 3.41, 27.21], [-6.71, 1.84, 27.02], [-4.16, 1.77, 26.72], [-18.0, 0.21, 37.86], [-1.73, 1.81, 37.61], [-17.35, 1.81, 37.41], [-16.17, 1.81, 35.87], [-18.15, 0.22, 35.48], [-1.95, 1.81, 35.18], [-0.81, 1.81, 33.74], [-16.41, 1.81, 33.39], [-0.24, 0.22, 33.04], [-17.26, 0.22, 31.62], [-1.08, 1.81, 31.27], [-16.69, 1.8, 30.92], [-1.92, 0.21, 29.49], [-17.5, 0.22, 29.15], [-1.32, 1.81, 28.77], [-0.18, 1.82, 27.29], [-2.17, 0.2, 27.09], [-17.86, 0.2, 26.75], [-4.37, 4.99, 37.86], [-6.27, 0.22, 37.61], [-3.72, 0.22, 37.41], [-2.55, 0.22, 35.87], [-4.52, 4.99, 35.48], [-6.49, 0.22, 35.18], [-5.35, 0.22, 33.74], [-2.79, 0.22, 33.39], [-4.78, 4.99, 33.04], [-3.64, 4.99, 31.62], [-5.63, 0.22, 31.27], [-3.07, 0.22, 30.92], [-6.47, 4.99, 29.48], [-3.9, 4.98, 29.18], [-5.9, 0.21, 28.8], [-4.74, 0.2, 27.42], [-6.7, 4.99, 26.98], [-4.05, 5.01, 26.8], [-18.0, 3.4, 37.86], [-1.73, 4.99, 37.61], [-17.35, 4.99, 37.41], [-16.17, 4.99, 35.87], [-18.15, 3.4, 35.48], [-1.95, 4.99, 35.18], [-0.81, 4.99, 33.74], [-16.41, 4.99, 33.39], [-0.24, 3.4, 33.04], [-17.26, 3.4, 31.62], [-1.09, 4.99, 31.27], [-16.69, 5.0, 30.92], [-1.92, 3.39, 29.47], [-17.51, 3.4, 29.19], [-1.32, 4.98, 28.79], [-0.2, 4.97, 27.3], [-2.15, 3.41, 26.94], [-17.68, 3.4, 26.82]], "relaxed_positions_A": [[-9.53, 3.92, 7.78], [-11.33, 3.21, 6.94], [-8.41, 5.82, 7.46], [-8.29, 2.72, 9.25], [-11.35, 0.4, 9.32], [-9.07, 0.62, 9.31], [-6.05, 5.83, 11.24], [-8.33, 5.94, 11.21], [-11.36, 3.69, 11.26], [-11.36, 0.51, 13.12], [-8.34, 2.72, 13.12], [-6.07, 2.64, 13.14], [-9.1, 3.72, 15.02], [-11.37, 3.65, 15.03], [-8.33, 5.86, 15.04], [-8.33, 2.67, 16.88], [-11.37, 0.46, 16.89], [-9.1, 0.54, 16.9], [-6.07, 5.83, 18.78], [-8.34, 5.9, 18.79], [-11.36, 3.69, 18.8], [-11.36, 0.49, 20.65], [-8.25, 2.69, 20.51], [-5.97, 2.59, 20.66], [-9.01, 3.54, 22.46], [-11.3, 3.43, 22.67], [-8.6, 5.74, 22.51], [-7.83, 2.33, 23.98], [-11.17, 0.39, 24.36], [-8.57, 0.19, 24.7], [-3.48, 3.92, 7.78], [-5.27, 3.21, 6.94], [-2.35, 5.82, 7.46], [-2.23, 2.72, 9.25], [-5.29, 0.4, 9.32], [-3.01, 0.62, 9.31], [-18.16, 5.83, 11.24], [-2.27, 5.94, 11.21], [-5.31, 3.69, 11.26], [-5.3, 0.51, 13.12], [-2.28, 2.72, 13.12], [-0.01, 2.64, 13.14], [-3.04, 3.72, 15.02], [-5.31, 3.65, 15.03], [-2.27, 5.86, 15.04], [-2.27, 2.67, 16.88], [-5.31, 0.46, 16.89], [-3.04, 0.54, 16.9], [-0.01, 5.83, 18.78], [-2.28, 5.9, 18.79], [-5.3, 3.69, 18.8], [-5.3, 0.41, 20.67], [-2.24, 3.07, 20.79], [-0.02, 2.72, 20.7], [-2.94, 4.07, 22.73], [-5.06, 3.23, 22.64], [-2.83, 6.29, 23.15], [-1.77, 3.09, 24.42], [-6.12, 5.57, 24.49], [-4.14, 0.26, 25.12], [-15.59, 3.92, 7.78], [-17.38, 3.21, 6.94], [-14.46, 5.82, 7.46], [-14.34, 2.72, 9.25], [-17.4, 0.4, 9.32], [-15.13, 0.62, 9.31], [-12.11, 5.83, 11.24], [-14.38, 5.94, 11.21], [-17.42, 3.69, 11.26], [-17.41, 0.51, 13.12], [-14.4, 2.72, 13.12], [-12.12, 2.64, 13.14], [-15.15, 3.72, 15.02], [-17.42, 3.65, 15.03], [-14.39, 5.86, 15.04], [-14.39, 2.67, 16.88], [-17.42, 0.46, 16.89], [-15.15, 0.54, 16.9], [-12.12, 5.83, 18.78], [-14.4, 5.9, 18.79], [-17.41, 3.69, 18.8], [-17.52, 0.56, 20.69], [-14.38, 2.66, 20.66], [-12.11, 2.63, 20.67], [-15.16, 3.6, 22.56], [-17.38, 3.9, 22.47], [-14.15, 5.64, 22.84], [-14.64, 2.44, 24.4], [-16.79, 0.14, 25.18], [-13.02, 5.24, 24.76], [-13.45, 1.82, 37.88], [-15.35, 3.41, 37.63], [-12.8, 3.41, 37.43], [-11.63, 3.41, 35.89], [-13.61, 1.82, 35.5], [-15.58, 3.41, 35.2], [-14.44, 3.41, 33.76], [-11.87, 3.41, 33.41], [-13.86, 1.82, 33.06], [-12.72, 1.82, 31.64], [-14.72, 3.42, 31.29], [-12.14, 3.42, 30.94], [-15.55, 1.82, 29.48], [-12.99, 1.83, 29.23], [-14.96, 3.41, 28.82], [-13.8, 3.4, 27.4], [-15.75, 1.89, 26.95], [-13.14, 1.84, 26.86], [-8.91, 0.23, 37.88], [-10.81, 1.82, 37.63], [-8.26, 1.82, 37.43], [-7.09, 1.82, 35.89], [-9.07, 0.23, 35.5], [-11.04, 1.82, 35.2], [-9.89, 1.82, 33.76], [-7.33, 1.82, 33.41], [-9.32, 0.23, 33.06], [-8.18, 0.23, 31.64], [-10.17, 1.82, 31.3], [-7.6, 1.82, 30.94], [-11.01, 0.23, 29.49], [-8.46, 0.23, 29.15], [-10.43, 1.82, 28.8], [-9.29, 1.85, 27.34], [-11.27, 0.28, 26.96], [-8.68, 0.24, 26.78], [-13.45, 5.0, 37.88], [-15.35, 0.23, 37.63], [-12.8, 0.23, 37.43], [-11.63, 0.23, 35.89], [-13.61, 5.01, 35.5], [-15.58, 0.23, 35.2], [-14.44, 0.23, 33.76], [-11.87, 0.23, 33.41], [-13.86, 5.0, 33.06], [-12.72, 5.0, 31.64], [-14.72, 0.23, 31.28], [-12.15, 0.23, 30.94], [-15.55, 5.01, 29.48], [-12.99, 5.01, 29.16], [-14.97, 0.24, 28.76], [-13.77, 0.26, 27.35], [-15.78, 4.95, 27.04], [-13.25, 4.99, 26.77], [-8.91, 3.41, 37.88], [-10.81, 5.0, 37.63], [-8.26, 5.0, 37.43], [-7.09, 5.0, 35.89], [-9.07, 3.41, 35.5], [-11.04, 5.0, 35.2], [-9.89, 5.01, 33.76], [-7.33, 5.01, 33.41], [-9.32, 3.41, 33.06], [-8.18, 3.41, 31.64], [-10.17, 5.01, 31.29], [-7.61, 5.01, 30.93], [-11.02, 3.42, 29.51], [-8.46, 3.41, 29.21], [-10.44, 5.01, 28.78], [-9.27, 4.99, 27.35], [-11.27, 3.39, 27.09], [-8.67, 3.43, 26.82], [-4.37, 1.82, 37.88], [-6.27, 3.41, 37.63], [-3.72, 3.41, 37.43], [-2.54, 3.41, 35.89], [-4.52, 1.82, 35.5], [-6.49, 3.41, 35.2], [-5.35, 3.41, 33.76], [-2.79, 3.41, 33.41], [-4.78, 1.82, 33.06], [-3.64, 1.82, 31.64], [-5.63, 3.41, 31.28], [-3.06, 3.41, 30.93], [-6.48, 1.82, 29.48], [-3.92, 1.82, 29.15], [-5.89, 3.42, 28.76], [-4.72, 3.41, 27.28], [-6.75, 1.86, 27.02], [-4.18, 1.77, 26.72], [-17.99, 0.23, 37.88], [-1.73, 1.82, 37.63], [-17.35, 1.82, 37.43], [-16.17, 1.82, 35.89], [-18.15, 0.23, 35.5], [-1.95, 1.82, 35.2], [-0.81, 1.82, 33.76], [-16.41, 1.82, 33.41], [-0.24, 0.23, 33.06], [-17.26, 0.23, 31.64], [-1.09, 1.82, 31.28], [-16.69, 1.82, 30.93], [-1.93, 0.23, 29.49], [-17.52, 0.23, 29.15], [-1.34, 1.83, 28.77], [-0.17, 1.83, 27.33], [-2.19, 0.21, 27.09], [-17.91, 0.21, 26.75], [-4.37, 5.0, 37.88], [-6.27, 0.23, 37.63], [-3.72, 0.23, 37.43], [-2.54, 0.23, 35.89], [-4.52, 5.01, 35.5], [-6.49, 0.23, 35.2], [-5.35, 0.23, 33.76], [-2.79, 0.23, 33.41], [-4.78, 5.0, 33.06], [-3.64, 5.0, 31.64], [-5.63, 0.23, 31.28], [-3.07, 0.23, 30.93], [-6.48, 5.01, 29.48], [-3.91, 4.99, 29.19], [-5.91, 0.23, 28.79], [-4.75, 0.22, 27.43], [-6.74, 5.0, 26.96], [-4.06, 5.03, 26.81], [-17.99, 3.41, 37.88], [-1.73, 5.0, 37.63], [-17.35, 5.0, 37.43], [-16.17, 5.0, 35.89], [-18.15, 3.41, 35.5], [-1.95, 5.0, 35.2], [-0.81, 5.01, 33.76], [-16.41, 5.01, 33.41], [-0.24, 3.41, 33.06], [-17.26, 3.41, 31.64], [-1.09, 5.0, 31.29], [-16.69, 5.01, 30.93], [-1.93, 3.41, 29.48], [-17.52, 3.41, 29.2], [-1.34, 4.99, 28.78], [-0.2, 4.97, 27.33], [-2.19, 3.42, 26.92], [-17.67, 3.41, 26.8]], "largest_force_eV_per_A": 0.027}, "notes_on_the_results": {"warnings": ["The joined cell has rearranged, moving an atom of Zn in ZnCl₂ by 2.7 Å, and another search could end elsewhere.", "The crystals have begun to react or mix, and the values include that. These atoms have lost at least half of their shortest bonds to their own crystal, and are bonded to the other: 2 Cl of ZnCl₂ (from Zn to Hf) and 1 Cl of ZnCl₂ (from Zn to B).", "Alone, the slab of ZnCl₂ has rearranged, moving an atom of Cl by 4.2 Å. Its bare levels are that slab's, and the work is measured against it."]}, "run_times": ["structure search with the learned potential PET-MAD and D3 (234 atoms): 393 s on 16 vCPUs (AMD EPYC).", "r²SCAN+rVV10 potentials and edges of a bulk crystal in our DFT code (12 atoms): 7 s on 16 vCPUs (AMD EPYC).", "HSE06 band edges of a bulk crystal in our DFT code (12 atoms): 11 s on 16 vCPUs (AMD EPYC).", "r²SCAN+rVV10 relaxation of a slab in our DFT code, 5 runs (90 to 234 atoms): 132 to 3,880 s each on 16 vCPUs (AMD EPYC, Intel Xeon).", "r²SCAN+rVV10 single point of a slab in our DFT code, 2 runs (234 atoms): 457 to 520 s each on 60 vCPUs (Intel Xeon).", "r²SCAN+rVV10 single point of a slab in our DFT code, 3 runs (90 to 144 atoms): 71 to 296 s each on 16 vCPUs (Intel Xeon)."]}